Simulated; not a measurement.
{"formula": "BaCu5In2", "space_group": "Immm", "property": "plasma frequency and Fermi velocity", "method": {"name": "r²SCAN", "program": "The DFT code and BoltzTraP2 26.3.1", "known_error": "In our tests on 28 metals, its plasma frequencies missed the measured ones by 13% in the median and were mostly too high, most of all in the magnets Fe and FeSn, at 1.7 and 2.6 times the measured."}, "notes": ["BoltzTraP2 interpolated the bands from 1513 irreducible k-points. The sums over the Fermi surface are at 300 K, without spin–orbit coupling. The plasma frequency is Drude's, unscreened. All electrons are taken to have one mean free path λ, which isn't calculated. Correlations that make electrons heavier are left out."], "structure": {"cell": {"a": 4.204, "b": 6.734, "c": 10.957}, "sites": [["Ba", "2a", 0, 0, 0], ["Cu", "2d", 0.5, 0, 0.5], ["Cu", "8l", 0, 0.1739, 0.3863], ["In", "4j", 0.5, 0, 0.2588]], "relaxed_in": "r²SCAN", "starting_structure": "a guess, made by putting other elements into a known structure and scaling its cell"}, "values": {"plasma_frequency_eV": 5.07, "rms_fermi_velocity_1e5_m_per_s": 6.7, "resistivity_times_mean_free_path_1e-16_ohm_m2": 13.5, "lowest_plasma_frequency_eV": 4.56, "highest_plasma_frequency_eV": 5.54, "resistivity_times_mean_free_path_along_best_axis_1e-16_ohm_m2": 11.5, "resistivity_times_mean_free_path_along_worst_axis_1e-16_ohm_m2": 17.0}, "ground_state": {"method": "r²SCAN", "program": "dft", "energy_above_hull_meV_per_atom": 237, "magnetic_order": "none"}, "notes_on_the_results": {"notes": ["The plasma frequency is 5.54 eV along a, 5.08 along b and 4.56 along c, with a root mean square of 5.07. On their own k-mesh, these sums have 0.43 states per eV and atom at the Fermi level.", "The resistivity times λ is 11.5 × 10⁻¹⁶ Ω m² along a, 13.2 along b and 17.0 along c, with a harmonic mean of 13.5."]}, "run_times": {"this_property": ["r²SCAN single point with band energies (8 atoms, 300 k-points, bands at 98 k-points): 29 s on 4 vCPUs (AMD EPYC).", "r²SCAN single point with band energies, 7 runs (8 atoms, 300 k-points): from 13 s (bands at 221 k-points) to 21 s (bands at 756 k-points) on 16 vCPUs (AMD EPYC), summing to 2.1 min.", "BoltzTraP2, band interpolation and Boltzmann transport, 4 runs (8 atoms): from 7 s (5 bands, 98 irreducible k-points) to 20 s (6 bands, 1,513 irreducible k-points) on 4 vCPUs (AMD EPYC), summing to 46 s.", "Together these used 39 vCPU-minutes."]}}